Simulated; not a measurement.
{"material": "P4₂/nmc HfO₂(100) on F-43m InP(110)", "family": "junctions of semiconductors and insulators", "design": {"substrate": "InP", "film": "HfO2 P4_2/nmc", "fit": 1}, "method": "One abrupt interface between two stoichiometric slabs in vacuum, at 0 K, with the film strained to the substrate. Indices are on the axes of each space group's standard setting. Each crystal was relaxed beforehand in r²SCAN+rVV10 in VASP. The learned potential PET-MAD ranked its faces and endings, and with D3 chose the arrangement, and but for magnetic metals and some other magnets set the film's thinning and inner displacements and each slab's far face, which DFT holds as they are. r²SCAN+rVV10 in our DFT code (PAW, 480 eV, dipole correction) relaxed up to 6 Å on each side of the interface, and the same atoms of each slab alone, for up to three pairs of endings. The values are those of the pair with the highest work of separation less the cost of its two cuts, which is the potential's less what the bare slabs gain in DFT. Band edges are those of the unstrained bulk crystals in HSE06, plus any spin–orbit shift from r²SCAN in VASP, lined up by the atoms' potentials in each slab's middle, and followed to the interface along any field there.", "check_against_measurements": {"summary": "The valence offsets were compared with published measurements on 103 pairs, whatever face was measured, and the conduction offsets on 40, many of them derived from measured gaps. They were 0.91 and 0.93 eV off (root mean square). Half of the valence offsets were within 0.38 eV, but 19 missed by over 1 eV, and the worst by 3.9 eV. Sorted afterwards, those with a face that is said to be made neutral by a partly filled plane, or with a warning of a field, did no better than predicting no change, and those with a gap of over 6 eV were about 1.2 eV off. The work and the dipole are unchecked. About a fifth of the library was added after this comparison: most of its magnets, ordered alloys and semimetals, every crystal of over 24 atoms, and those with Pr, Nd or a noble gas.", "properties": {"valence offset": {"bar": "missed, with a mean error in a change of 0.92 eV, against a bar of 0.35 and 1.76 for predicting no change", "least_change_taken_as_resolved": "0.95 eV"}, "conduction offset": {"bar": "missed, with a mean error in a change of 0.70 eV, against a bar of 0.35 and 1.42 for predicting no change", "least_change_taken_as_resolved": "0.95 eV"}}}, "known_limit": "Our DFT code often warns that a k-mesh, which is shifted off Γ, lacks the crystal's symmetry. For 107 bulk crystals with that warning, the HSE06 gaps were within 0.1 eV of VASP's. Its effect on the slabs is untested.", "warnings": ["Nothing tests how far the two crystals would react in time, or whether this interface could be grown. Other faces, endings or oxygen contents can give very different values."], "caution": "Some of these results are doubtful; see the notes after them.", "substrate": {"formula": "InP", "space_group": "F-43m", "lattice_lengths_A": [5.886, 5.886, 5.886], "face": "(110)", "cells_in_the_ending": 1, "outer_planes_before_relaxing": "InP, InP at 2.1 Å", "on_the_relaxed_bare_face": "each element's outermost atom lies at a depth of 0.0 Å for P and 0.7 Å for In", "hse06_gap_eV": 1.38, "r2scan_rvv10_gap_without_spin_orbit_coupling_eV": 1.06, "spin_orbit_coupling_included": true, "bare_ionisation_energy_eV": 5.61, "bare_electron_affinity_eV": 4.23}, "film": {"formula": "HfO2", "space_group": "P4_2/nmc", "lattice_lengths_A": [3.564, 3.564, 5.152], "face": "(100)", "cells_in_the_ending": 1, "outer_planes_before_relaxing": "HfO₂, HfO₂ at 1.8 Å", "on_the_relaxed_bare_face": "each element's outermost atom lies at a depth of 0.0 Å for O and 0.3 Å for Hf", "note": "The lattice lengths are the unstrained crystal's, and the bare levels the strained film's.", "hse06_gap_eV": 6.3, "r2scan_rvv10_gap_without_spin_orbit_coupling_eV": 5.16, "spin_orbit_coupling_included": true, "bare_ionisation_energy_eV": 7.0, "bare_electron_affinity_eV": 0.69}, "fit": "4 cells of HfO₂(100) on 3 of InP(110), with [010] along [1-1-2], in 73.5 Å² and 198 atoms; the film is strained by +1.1% and −1.1% in the plane and −0.2% along its normal", "values": {"valence_offset_eV": -2.95, "conduction_offset_eV": 1.97, "work_of_separation_J_per_m2": 0.74, "shortest_distance_across_A": 2.07, "interface_dipole_eV": -1.57, "alignment": "straddling (type I), with the lower conduction edge in InP and the higher valence edge in InP"}, "standard_errors": {}, "definitions": {"valence_offset_eV": "The film's valence edge less the substrate's.", "conduction_offset_eV": "The film's conduction edge less the substrate's.", "work_of_separation_J_per_m2": "The energy to part the interface into two relaxed slabs, with the film still strained.", "shortest_distance_across_A": "The shortest distance between an atom of the substrate and one of the film.", "interface_dipole_eV": "How far joining raises the film's levels against the substrate's, from where a common vacuum level puts them."}, "search": ["the learned potential PET-MAD, with D3's dispersion, relaxed 32 placings, and has a work of separation of 0.78 J/m² for this one", "InP ends, before relaxing and in one cell of its face, in InP, InP at 2.1 Å", "HfO₂ ends, before relaxing and in one cell of its face, in HfO₂, HfO₂ at 1.8 Å"], "other_endings": [], "bonding": "shortest distance across 2.07 Å (O–In, the film's atom first); contacts within 1.17 times their covalent radii and 0.7 Å of both atoms' shortest: O–In 2.7 per nm² at 2.07–2.20 Å, Hf–P 2.7 per nm² at 2.74 Å", "structure": {"cell_A": [[4.162, 5.886, 0.0], [-8.324, 5.886, 0.0], [0.0, 0.0, 56.0]], "symbols": "In P In P In P In P In P In P In P In P In P In P In P In P In P In P In P In P In P In P In P In P In P In P In P In P In P In P In P In P In P In P In P In P In P Hf O O Hf O O Hf O O Hf O O Hf O O Hf O O Hf O O Hf O O Hf O O Hf O O Hf O O Hf O O Hf O O Hf O O Hf O O Hf O O Hf O O Hf O O Hf O O Hf O O Hf O O Hf O O Hf O O Hf O O Hf O O Hf O O Hf O O Hf O O Hf O O Hf O O Hf O O Hf O O Hf O O Hf O O Hf O O Hf O O Hf O O Hf O O Hf O O Hf O O Hf O O Hf O O Hf O O Hf O O", "substrate_atoms": 66, "positions_from_the_learned_potential_A": [[-4.16, 5.47, 7.85], [-2.08, 10.12, 7.19], [-2.08, 8.82, 9.41], [-4.16, 7.35, 9.51], [-4.16, 5.87, 11.61], [-2.08, 10.27, 11.55], [-2.08, 8.83, 13.65], [-4.16, 7.36, 13.65], [-4.16, 5.89, 15.73], [-2.08, 10.3, 15.73], [-2.08, 8.83, 17.81], [-4.16, 7.36, 17.81], [-4.16, 5.89, 19.9], [-2.08, 10.3, 19.9], [-2.08, 8.83, 21.98], [-4.16, 7.36, 21.98], [-4.13, 5.88, 24.02], [-6.23, 4.45, 24.05], [-2.01, 8.92, 26.18], [-4.14, 7.54, 25.91], [-4.02, 5.97, 27.82], [-5.96, 4.42, 28.3], [-4.16, 11.35, 7.85], [2.08, 4.23, 7.19], [-6.24, 8.82, 9.41], [0.0, 1.47, 9.51], [-4.16, 11.75, 11.61], [2.08, 4.38, 11.55], [2.08, 2.94, 13.65], [0.0, 1.47, 13.65], [0.0, 0.0, 15.73], [2.08, 4.41, 15.73], [2.08, 2.94, 17.81], [0.0, 1.47, 17.81], [0.0, 0.0, 19.9], [2.08, 4.41, 19.9], [2.08, 2.94, 21.98], [0.0, 1.47, 21.98], [4.13, 5.88, 24.13], [2.05, 4.36, 24.11], [1.96, 2.83, 26.23], [-0.05, 1.27, 26.35], [-4.13, 11.23, 28.42], [1.91, 4.24, 28.38], [-0.0, 5.47, 7.85], [-2.08, 4.23, 7.19], [-2.08, 2.93, 9.41], [0.0, 7.35, 9.51], [0.0, 5.87, 11.61], [-2.08, 4.38, 11.55], [-2.08, 2.94, 13.65], [-0.0, 7.36, 13.65], [0.0, 5.89, 15.73], [-2.08, 4.41, 15.73], [-2.08, 2.94, 17.81], [-0.0, 7.36, 17.81], [0.0, 5.89, 19.9], [-2.08, 4.41, 19.9], [-2.08, 2.94, 21.98], [-0.0, 7.36, 21.98], [-0.0, 5.85, 24.0], [-2.07, 4.37, 24.05], [-2.02, 2.89, 26.16], [0.01, 7.39, 26.03], [-0.11, 5.55, 27.69], [-2.17, 4.31, 28.22], [-3.29, 7.56, 48.49], [-3.16, 9.68, 48.81], [-1.19, 8.28, 48.75], [-4.29, 10.47, 47.2], [-4.37, 8.32, 46.96], [-2.26, 6.83, 46.93], [-2.98, 7.33, 45.03], [-2.7, 9.34, 45.02], [-0.62, 7.89, 45.18], [-3.96, 10.24, 43.35], [-4.18, 8.18, 43.35], [-2.09, 6.71, 43.35], [-2.93, 7.3, 41.57], [-2.72, 9.35, 41.57], [-0.64, 7.89, 41.57], [-3.96, 10.24, 39.79], [-4.18, 8.18, 39.79], [-2.09, 6.71, 39.79], [-2.93, 7.3, 38.01], [-2.72, 9.35, 38.01], [-0.64, 7.89, 38.01], [-3.96, 10.24, 36.23], [-4.18, 8.18, 36.23], [-2.09, 6.71, 36.23], [-2.91, 7.3, 34.44], [-2.73, 9.43, 34.16], [-0.7, 7.9, 34.5], [-3.94, 10.38, 32.56], [-4.19, 7.93, 32.51], [-1.93, 6.66, 32.72], [-2.88, 7.41, 30.93], [-2.89, 9.45, 31.07], [-0.83, 7.95, 30.79], [0.88, 4.61, 48.49], [1.0, 6.73, 48.81], [2.97, 5.34, 48.75], [-0.13, 7.53, 47.2], [-0.21, 5.38, 46.96], [1.9, 3.89, 46.93], [1.19, 4.38, 45.03], [1.47, 6.4, 45.02], [-4.78, 10.83, 45.18], [0.2, 7.29, 43.35], [-0.01, 5.24, 43.35], [2.07, 3.77, 43.35], [1.23, 4.35, 41.57], [1.44, 6.41, 41.57], [-4.81, 10.83, 41.57], [0.2, 7.29, 39.79], [-0.01, 5.24, 39.79], [2.07, 3.77, 39.79], [1.23, 4.35, 38.01], [1.44, 6.41, 38.01], [-4.81, 10.83, 38.01], [0.2, 7.29, 36.23], [-0.01, 5.24, 36.23], [2.07, 3.77, 36.23], [1.25, 4.37, 34.48], [1.38, 6.45, 34.4], [-4.84, 10.79, 34.49], [0.17, 7.25, 32.62], [-0.03, 5.08, 32.7], [2.32, 3.97, 32.52], [1.01, 4.32, 31.0], [1.41, 6.42, 31.06], [3.91, 5.65, 30.51], [-5.37, 4.61, 48.49], [-5.24, 6.73, 48.81], [-3.27, 5.34, 48.75], [-6.37, 7.53, 47.2], [-6.45, 5.38, 46.96], [-4.34, 3.89, 46.93], [-5.06, 4.38, 45.03], [-4.78, 6.4, 45.02], [-2.7, 4.94, 45.18], [-6.04, 7.29, 43.35], [-6.26, 5.24, 43.35], [-4.17, 3.77, 43.35], [-5.01, 4.35, 41.57], [-4.8, 6.41, 41.57], [-2.73, 4.94, 41.57], [-6.04, 7.29, 39.79], [-6.26, 5.24, 39.79], [-4.17, 3.77, 39.79], [-5.01, 4.35, 38.01], [-4.8, 6.41, 38.01], [-2.73, 4.94, 38.01], [-6.04, 7.29, 36.23], [-6.26, 5.24, 36.23], [-4.17, 3.77, 36.23], [-4.96, 4.35, 34.48], [-4.82, 6.4, 34.52], [-2.77, 4.92, 34.4], [-6.11, 7.41, 32.64], [-6.03, 5.42, 32.32], [-4.18, 3.57, 32.68], [-5.11, 4.11, 30.92], [-3.87, 7.36, 29.31], [-3.32, 5.27, 31.04], [-1.21, 1.67, 48.49], [-1.08, 3.79, 48.81], [0.89, 2.4, 48.75], [-2.21, 4.59, 47.2], [-2.29, 2.44, 46.96], [-0.18, 0.95, 46.93], [-0.9, 1.44, 45.03], [-0.62, 3.45, 45.02], [-6.86, 7.89, 45.18], [-1.88, 4.35, 43.35], [-2.09, 2.3, 43.35], [-0.01, 0.82, 43.35], [-0.85, 1.41, 41.57], [-0.64, 3.47, 41.57], [-6.89, 7.89, 41.57], [-1.88, 4.35, 39.79], [-2.09, 2.3, 39.79], [-0.01, 0.82, 39.79], [-0.85, 1.41, 38.01], [-0.64, 3.47, 38.01], [-6.89, 7.89, 38.01], [-1.88, 4.35, 36.23], [-2.09, 2.3, 36.23], [-0.01, 0.82, 36.23], [-0.92, 1.46, 34.54], [-0.59, 3.45, 34.65], [1.51, 2.14, 34.4], [-2.09, 4.46, 32.47], [-2.03, 2.34, 32.76], [0.0, 0.72, 32.83], [-0.89, 1.54, 31.18], [-0.91, 3.63, 30.85], [1.18, 2.21, 31.05]], "relaxed_positions_A": [[-4.16, 5.47, 7.85], [-2.08, 10.12, 7.19], [-2.08, 8.82, 9.41], [-4.16, 7.35, 9.51], [-4.16, 5.87, 11.61], [-2.08, 10.27, 11.55], [-2.08, 8.83, 13.65], [-4.16, 7.36, 13.65], [-4.16, 5.89, 15.73], [-2.08, 10.3, 15.73], [-2.08, 8.83, 17.81], [-4.16, 7.36, 17.81], [-4.16, 5.89, 19.9], [-2.08, 10.3, 19.9], [-2.08, 8.83, 21.98], [-4.16, 7.36, 21.98], [-4.13, 5.88, 24.01], [-6.23, 4.46, 24.05], [-2.01, 8.93, 26.16], [-4.14, 7.56, 25.91], [-4.03, 5.97, 27.79], [-5.96, 4.41, 28.32], [-4.16, 11.35, 7.85], [2.08, 4.23, 7.19], [-6.24, 8.82, 9.41], [0.0, 1.47, 9.51], [-4.16, 11.75, 11.61], [2.08, 4.38, 11.55], [2.08, 2.94, 13.65], [0.0, 1.47, 13.65], [0.0, 0.0, 15.73], [2.08, 4.41, 15.73], [2.08, 2.94, 17.81], [0.0, 1.47, 17.81], [0.0, 0.0, 19.9], [2.08, 4.41, 19.9], [2.08, 2.94, 21.98], [0.0, 1.47, 21.98], [4.12, 5.89, 24.13], [2.04, 4.36, 24.13], [1.94, 2.83, 26.22], [-0.04, 1.25, 26.39], [-4.13, 11.2, 28.43], [1.88, 4.26, 28.39], [-0.0, 5.47, 7.85], [-2.08, 4.23, 7.19], [-2.08, 2.93, 9.41], [0.0, 7.35, 9.51], [0.0, 5.87, 11.61], [-2.08, 4.38, 11.55], [-2.08, 2.94, 13.65], [0.0, 7.36, 13.65], [0.0, 5.89, 15.73], [-2.08, 4.41, 15.73], [-2.08, 2.94, 17.81], [0.0, 7.36, 17.81], [0.0, 5.89, 19.9], [-2.08, 4.41, 19.9], [-2.08, 2.94, 21.98], [0.0, 7.36, 21.98], [-0.0, 5.85, 24.0], [-2.07, 4.38, 24.06], [-1.99, 2.92, 26.17], [0.02, 7.43, 26.03], [-0.13, 5.62, 27.71], [-2.17, 4.32, 28.26], [-3.27, 7.54, 48.48], [-3.15, 9.66, 48.8], [-1.18, 8.26, 48.74], [-4.28, 10.45, 47.19], [-4.36, 8.3, 46.94], [-2.25, 6.81, 46.92], [-2.96, 7.31, 45.01], [-2.68, 9.32, 45.01], [-0.61, 7.86, 45.16], [-3.95, 10.22, 43.33], [-4.16, 8.16, 43.34], [-2.08, 6.69, 43.33], [-2.92, 7.28, 41.56], [-2.71, 9.33, 41.56], [-0.63, 7.87, 41.56], [-3.95, 10.22, 39.78], [-4.16, 8.16, 39.78], [-2.08, 6.69, 39.78], [-2.92, 7.28, 38.0], [-2.71, 9.33, 38.0], [-0.63, 7.87, 38.0], [-3.95, 10.22, 36.22], [-4.16, 8.16, 36.22], [-2.08, 6.69, 36.22], [-2.9, 7.28, 34.41], [-2.71, 9.39, 34.19], [-0.66, 7.87, 34.49], [-3.94, 10.39, 32.5], [-4.17, 7.89, 32.5], [-1.91, 6.63, 32.71], [-2.88, 7.38, 30.92], [-2.85, 9.41, 31.1], [-0.81, 7.92, 30.76], [0.89, 4.59, 48.48], [1.01, 6.71, 48.8], [2.98, 5.32, 48.74], [-0.12, 7.51, 47.19], [-0.2, 5.36, 46.94], [1.92, 3.87, 46.92], [1.2, 4.36, 45.01], [1.48, 6.38, 45.01], [-4.77, 10.81, 45.16], [0.21, 7.27, 43.33], [-0.0, 5.22, 43.34], [2.09, 3.75, 43.33], [1.24, 4.33, 41.56], [1.45, 6.39, 41.56], [-4.79, 10.81, 41.56], [0.21, 7.27, 39.78], [-0.0, 5.22, 39.78], [2.09, 3.75, 39.78], [1.24, 4.33, 38.0], [1.45, 6.39, 38.0], [-4.79, 10.81, 38.0], [0.21, 7.27, 36.22], [-0.0, 5.22, 36.22], [2.09, 3.75, 36.22], [1.27, 4.35, 34.45], [1.41, 6.42, 34.42], [-4.82, 10.76, 34.47], [0.18, 7.22, 32.59], [-0.02, 5.05, 32.71], [2.31, 3.91, 32.51], [1.02, 4.27, 30.99], [1.43, 6.38, 31.08], [3.9, 5.54, 30.6], [-5.36, 4.59, 48.48], [-5.23, 6.71, 48.8], [-3.26, 5.32, 48.74], [-6.36, 7.51, 47.19], [-6.44, 5.36, 46.94], [-4.33, 3.87, 46.92], [-5.04, 4.36, 45.01], [-4.76, 6.38, 45.01], [-2.69, 4.92, 45.16], [-6.03, 7.27, 43.33], [-6.24, 5.22, 43.34], [-4.16, 3.75, 43.33], [-5.0, 4.33, 41.56], [-4.79, 6.39, 41.56], [-2.71, 4.92, 41.56], [-6.03, 7.27, 39.78], [-6.24, 5.22, 39.78], [-4.16, 3.75, 39.78], [-5.0, 4.33, 38.0], [-4.79, 6.39, 38.0], [-2.71, 4.92, 38.0], [-6.03, 7.27, 36.22], [-6.24, 5.22, 36.22], [-4.16, 3.75, 36.22], [-4.95, 4.32, 34.45], [-4.79, 6.38, 34.52], [-2.75, 4.88, 34.39], [-6.09, 7.39, 32.63], [-6.02, 5.4, 32.32], [-4.17, 3.53, 32.67], [-5.09, 4.08, 30.9], [-3.9, 7.35, 29.33], [-3.31, 5.25, 31.05], [-1.19, 1.65, 48.48], [-1.07, 3.77, 48.8], [0.9, 2.38, 48.74], [-2.2, 4.57, 47.19], [-2.28, 2.42, 46.94], [-0.16, 0.93, 46.92], [-0.88, 1.42, 45.01], [-0.6, 3.43, 45.01], [-6.85, 7.86, 45.16], [-1.87, 4.33, 43.33], [-2.08, 2.27, 43.34], [0.01, 0.8, 43.33], [-0.84, 1.39, 41.56], [-0.63, 3.45, 41.56], [-6.88, 7.87, 41.56], [-1.87, 4.33, 39.78], [-2.08, 2.27, 39.78], [0.01, 0.8, 39.78], [-0.84, 1.39, 38.0], [-0.63, 3.45, 38.0], [-6.88, 7.87, 38.0], [-1.87, 4.33, 36.22], [-2.08, 2.27, 36.22], [0.01, 0.8, 36.22], [-0.92, 1.44, 34.53], [-0.57, 3.42, 34.65], [1.54, 2.11, 34.4], [-2.07, 4.44, 32.46], [-2.02, 2.31, 32.76], [0.02, 0.73, 32.83], [-0.89, 1.5, 31.18], [-0.9, 3.6, 30.86], [1.19, 2.16, 31.02]], "largest_force_eV_per_A": 0.067}, "notes_on_the_results": {"warnings": ["The joined cell has rearranged, moving an atom of O in HfO₂ by 2.0 Å, and another search could end elsewhere.", "The crystals have begun to react or mix, and the values include that. These atoms have lost at least half of their shortest bonds to their own crystal, and are bonded to the other: 1 O of HfO₂ (from Hf to In)."]}, "run_times": ["structure search with the learned potential PET-MAD and D3 (198 atoms): 476 s on 16 vCPUs (Intel Xeon).", "r²SCAN+rVV10 potentials and edges of a bulk crystal in our DFT code, 2 runs (2 to 6 atoms): 4 to 13 s each on 16 vCPUs (AMD EPYC, Intel Xeon).", "HSE06 band edges of a bulk crystal in our DFT code, 2 runs (2 to 6 atoms): 7 to 19 s each on 16 vCPUs (AMD EPYC, Intel Xeon).", "r²SCAN+rVV10 relaxation of a slab in our DFT code, 3 runs (66 to 198 atoms): 43 to 1,012 s each on 16 vCPUs (AMD EPYC, Intel Xeon).", "r²SCAN+rVV10 single point of a slab in our DFT code, 3 runs (66 to 198 atoms): 34 to 352 s each on 16 vCPUs (AMD EPYC)."]}